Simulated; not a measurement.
{"formula": "Fe4Co8Al3Si", "space_group": "R-3m", "property": "plasma frequency and Fermi velocity", "method": {"name": "r²SCAN", "program": "The DFT code and BoltzTraP2 26.3.1", "known_error": "In our tests on 28 metals, its plasma frequencies missed the measured ones by 13% in the median and were mostly too high, most of all in the magnets Fe and FeSn, at 1.7 and 2.6 times the measured."}, "notes": ["BoltzTraP2 interpolated the bands from 2475 irreducible k-points. The sums over the Fermi surface are at 300 K, without spin–orbit coupling. The plasma frequency is Drude's, unscreened. All electrons are taken to have one mean free path λ, which isn't calculated. Correlations that make electrons heavier are left out.", "These are the figures of the magnetic order that is given, and can change much with that order.", "The remaining notes are on the crystal's structure and ground state.", "r²SCAN can give a metal moments that are too large, or that the real one lacks, and can choose the wrong order."], "structure": {"cell": {"a": 3.99, "c": 39.101}, "sites": [["Fe", "6c", 0, 0, 0.1248], ["Fe", "6c", 0, 0, 0.3752], ["Co", "6c", 0, 0, 0.0629], ["Co", "6c", 0, 0, 0.1863], ["Co", "6c", 0, 0, 0.3124], ["Co", "6c", 0, 0, 0.4393], ["Al", "3a", 0, 0, 0], ["Al", "6c", 0, 0, 0.2497], ["Si", "3b", 0, 0, 0.5]], "relaxed_in": "r²SCAN", "starting_structure": "a guess, made by putting other elements into another crystal's structure, and relaxing or resizing it with learned potentials"}, "values": {"plasma_frequency_eV": 5.42, "rms_fermi_velocity_1e5_m_per_s": 8.54, "resistivity_times_mean_free_path_1e-16_ohm_m2": 14.5, "lowest_plasma_frequency_eV": 5.12, "highest_plasma_frequency_eV": 5.56, "resistivity_times_mean_free_path_along_best_axis_1e-16_ohm_m2": 13.7, "resistivity_times_mean_free_path_along_worst_axis_1e-16_ohm_m2": 16.4, "spin_polarisation_of_current_percent": 100}, "ground_state": {"method": "r²SCAN", "program": "dft", "energy_above_hull_meV_per_atom": 0, "magnetic_order": "ferromagnetic"}, "notes_on_the_results": {"notes": ["The plasma frequency is 5.56 eV in the ab plane and 5.12 along c, with a root mean square of 5.42.", "The resistivity times λ is 13.7 × 10⁻¹⁶ Ω m² in the ab plane and 16.4 along c, with a harmonic mean of 14.5.", "The mean plasma frequency is 5.42 eV for the majority spin and 0.01 eV for the minority spin, which add in squares. In these sums the two spins have 0.17 and 0.00 states per eV and atom. With one relaxation time, the current's spin polarisation is 100%, in favour of the majority spin."]}, "run_times": {"this_property": ["r²SCAN single point with band energies, 25 runs (16 atoms, 1,352 k-points, spin-polarised): from 39 s (bands at 49 k-points) to 2.2 min (bands at 160 k-points) on 16 vCPUs (AMD EPYC), summing to 28 min.", "BoltzTraP2, band interpolation and Boltzmann transport, 5 runs (16 atoms): from 19 s (14 bands, 49 irreducible k-points) to 71 s (15 bands, 2,475 irreducible k-points) on 4 vCPUs (AMD EPYC), summing to 2.8 min.", "Together these used 7.7 vCPU-hours."]}}